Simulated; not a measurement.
{"series": "Wet etching by water, helped by H₃PO₄, with 3 further water molecules: Si–OSi(OH)₃, with OH or F on the centre", "what_changes": "the number of F groups on the centre", "about": "These values are gathered from the members' own records, and the series may have further members that aren't given here. A pair of members is compared in the methods that have both. The methods disagree on it if two put it in opposite orders, each by more than any stated margin, and it's otherwise too close to tell if one is within that margin. Signs are counted likewise. A percentage is null where the mean size is within the margin. Agreement between methods doesn't show that they're right.", "quantities": [{"quantity": "the free-energy barrier at 25 °C, in kJ/mol, as the largest rise from the separate reactants, their complex or an intermediate", "methods_and_checks": ["Each cluster is a free molecule, whose name gives the bond that breaks after a dash, or as atoms 1 and 2 of its SMILES, and one step's rate isn't a film's etch rate. The functionals' values are def2-TZVPD single points by PySCF 2.15.1, in SMD water unless another continuum is named, on B3LYP-D4's structures, which a learned potential proposed, and with B3LYP-D4's vibrations. Any CCSD(T) is Psi4 1.11's DLPNO, with MP2's correction to the basis limit and ωB97M-V's solvation. The separate reactants are the cluster alone, and the etchant with its waters, each at 1 mol/L but for water, which is pure. Every method's barrier is along the path whose top is the lowest found by ωB97M-V, though it may start from a minimum beside that path, and every method's highest free energy is on that same path, which needn't be the lowest by the other methods. These calculations missed their check against measurements. ωB97M-V's barriers are 13 kJ/mol (17%) off on average for molecules in water, and order 49 of 53 clearly different pairs rightly, but its differences are about as far off as the measured ones are large. Against films' etch rates it's 27 kJ/mol (30%) off for Si, Ge and their compounds, and 44 (54%) too low for metals' oxides. It orders only 24 of 35 clear pairs of films rightly, and wrongly makes nitride faster than silica in dilute HF, and Ge slower than Si in H₂O₂.", "Water's own path also runs in such a bath, so a barrier above water's doesn't mean that this etchant slows the step."], "members": [{"member": "Si(OH)₃–OSi(OH)₃", "note": "Associative. Its record lists a doubt.", "ωB97M-V": 90.8, "PBE0-D3(BJ)": 99.6, "r²SCAN-D4": 90.3, "LC-ωPBE-D3(BJ)": 90.0, "ωB97M-V in C-PCM": 92.7}, {"member": "Si(OH)₂F–OSi(OH)₃", "note": "Associative.", "ωB97M-V": 49.4, "LC-ωPBE-D3(BJ)": 50.9, "ωB97M-V in C-PCM": 53.8}, {"member": "SiF₃–OSi(OH)₃", "note": "Associative.", "ωB97M-V": 39.8, "PBE0-D3(BJ)": 43.5, "r²SCAN-D4": 35.7, "LC-ωPBE-D3(BJ)": 40.7, "ωB97M-V in C-PCM": 48.9}]}, {"quantity": "the path's highest free energy above the separate reactants at 25 °C, in kJ/mol", "methods_and_checks": ["Each cluster is a free molecule, whose name gives the bond that breaks after a dash, or as atoms 1 and 2 of its SMILES, and one step's rate isn't a film's etch rate. The functionals' values are def2-TZVPD single points by PySCF 2.15.1, in SMD water unless another continuum is named, on B3LYP-D4's structures, which a learned potential proposed, and with B3LYP-D4's vibrations. Any CCSD(T) is Psi4 1.11's DLPNO, with MP2's correction to the basis limit and ωB97M-V's solvation. The separate reactants are the cluster alone, and the etchant with its waters, each at 1 mol/L but for water, which is pure. Every method's barrier is along the path whose top is the lowest found by ωB97M-V, though it may start from a minimum beside that path, and every method's highest free energy is on that same path, which needn't be the lowest by the other methods. These calculations missed their check against measurements. ωB97M-V's barriers are 13 kJ/mol (17%) off on average for molecules in water, and order 49 of 53 clearly different pairs rightly, but its differences are about as far off as the measured ones are large. Against films' etch rates it's 27 kJ/mol (30%) off for Si, Ge and their compounds, and 44 (54%) too low for metals' oxides. It orders only 24 of 35 clear pairs of films rightly, and wrongly makes nitride faster than silica in dilute HF, and Ge slower than Si in H₂O₂.", "Water's own path also runs in such a bath, so a barrier above water's doesn't mean that this etchant slows the step."], "members": [{"member": "Si(OH)₃–OSi(OH)₃", "ωB97M-V": 90.8, "PBE0-D3(BJ)": 88.7, "r²SCAN-D4": 77.5, "LC-ωPBE-D3(BJ)": 89.9, "ωB97M-V in C-PCM": 92.1}, {"member": "Si(OH)₂F–OSi(OH)₃", "ωB97M-V": 49.4, "LC-ωPBE-D3(BJ)": 50.9, "ωB97M-V in C-PCM": 53.8}, {"member": "SiF₃–OSi(OH)₃", "ωB97M-V": 39.8, "PBE0-D3(BJ)": 43.5, "r²SCAN-D4": 35.7, "LC-ωPBE-D3(BJ)": 40.7, "ωB97M-V in C-PCM": 48.9}]}]}